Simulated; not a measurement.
{"series": "Core-level shifts of Cl in zinc-blende CdTe", "what_changes": "its site, its partner and the charge", "about": "These values are gathered from the members' own records, and the series may have further members that aren't given here. A pair of members is compared in the methods that have both. The methods disagree on it if two put it in opposite orders, each by more than any stated margin, and it's otherwise too close to tell if one is within that margin. Signs are counted likewise. A percentage is null where the mean size is within the margin. Agreement between methods doesn't show that they're right.", "quantities": [{"quantity": "its Cl 2p shift, against the line of Cl_Te(+1) in the same crystal, in eV", "methods_and_checks": ["Each is a ΔSCF shift in VASP, with a whole core hole, on r²SCAN's structure in a cell of 216 sites, and is positive for a higher binding energy. A small v is a vacancy. This method missed its lab check: r²SCAN's shifts of hosts' atoms were a mean 56% off those measured for the same bonds at surfaces, at interfaces and in films, mostly too large at charged defects and too small at neutral ones, and its shifts of guests were 89% off. That of Si–H in silicon had the wrong sign, and no metal's line was checked."], "members": [{"member": "Ag_Cd–Cl_Te(0)", "note": "The Cl has 3 Cd at 2.75 to 2.76 Å.", "r²SCAN": -0.28, "HSE06": -0.28, "PBEsol": -0.25}, {"member": "As_Te–Cl_Te(0)", "note": "The Cl has 3 Cd at 2.76 to 2.80 Å.", "r²SCAN": -0.25, "HSE06": -0.25, "PBEsol": -0.23}, {"member": "Cl_Te–H_i(0)", "note": "The Cl has 3 Cd at 2.62 to 3.22 Å.", "r²SCAN": -0.75, "HSE06": -0.77, "PBEsol": -0.69}, {"member": "Cl_Te–In_Cd(0)", "note": "The Cl has 3 Cd at 2.75 to 2.76 Å and 1 In at 3.31 Å.", "r²SCAN": -0.56, "HSE06": -0.56, "PBEsol": -0.44}, {"member": "Cl_Te–Na_Cd(0)", "note": "The Cl has 1 Na at 2.69 Å and 3 Cd at 2.86 to 2.88 Å.", "r²SCAN": -0.07, "HSE06": -0.08, "PBEsol": -0.06}, {"member": "Cl_Te–P_Te(0)", "note": "The Cl has 3 Cd at 2.77 to 2.81 Å.", "r²SCAN": -0.26, "HSE06": -0.26, "PBEsol": -0.24}, {"member": "Cl_Te–v_Cd(-1)", "note": "The Cl has 3 Cd at 2.74 Å.", "r²SCAN": -0.54, "HSE06": -0.54, "PBEsol": -0.47}], "agreement": {"margin": 0.1, "all methods": {"on_each_member's_sign": {"agree": 6, "disagree": 0, "too_close_to_tell": 1}, "on_each_pair's_order": {"agree": 17, "disagree": 0, "too_close_to_tell": 4}}, "HSE06 against r²SCAN": {"on_each_member's_sign": {"agree": 6, "disagree": 0, "too_close_to_tell": 1}, "on_each_pair's_order": {"agree": 17, "disagree": 0, "too_close_to_tell": 4}, "mean_difference": -0.00429, "mean_absolute_difference_as_percent_of_the_mean_size": 1.1, "mean_absolute_difference_in_changes_between_members_as_percent_of_their_mean_size": 2.7}, "PBEsol against r²SCAN": {"on_each_member's_sign": {"agree": 6, "disagree": 0, "too_close_to_tell": 1}, "on_each_pair's_order": {"agree": 17, "disagree": 0, "too_close_to_tell": 4}, "mean_difference": 0.0471, "mean_absolute_difference_as_percent_of_the_mean_size": 12.2, "mean_absolute_difference_in_changes_between_members_as_percent_of_their_mean_size": 16.0}}}]}